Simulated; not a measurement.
{"formula": "SrSc5In3", "space_group": "P6_3/mcm", "property": "a calculation that gave no result", "of": {"calculation": "magnetocrystalline anisotropy", "settings": {"functional": "r2SCAN", "self-consistent": false}}, "method": {"name": "magnetocrystalline anisotropy, for the crystal as relaxed in r²SCAN", "program": "dft"}, "notes": ["The remaining notes are on the crystal's structure and ground state.", "r²SCAN can give a metal moments that are too large, or that the real one lacks, and can choose the wrong order."], "caution": "The crystal's structure or ground state is in some doubt; see the notes after the results.", "structure": {"cell": {"a": 8.913, "c": 6.516}, "sites": [["Sc", "4d", "1/3", "2/3", 0], ["Sc", "6g", 0.3398, 0, 0.25], ["Sr", "2b", 0, 0, 0], ["In", "6g", 0.6608, 0, 0.25]], "relaxed_in": "r²SCAN", "starting_structure": "a guess, made by putting other elements into a known structure and scaling its cell"}, "ground_state": {"method": "r²SCAN", "program": "dft", "energy_above_hull_meV_per_atom": 108, "magnetic_order": "ferromagnetic", "kind_of_order_is_decided_in_this_method": false}, "notes_on_the_results": {"notes": ["The anisotropy is not settled, since the spins' response to spin–orbit coupling could not be solved.", "The remaining notes are on the crystal's structure and ground state.", "The magnetic order is undecided, since the lowest states are too close to rank with confidence."]}, "run_times": {"this_calculation": ["r²SCAN single point with force-theorem magnetic anisotropy, stopped by an error (18 atoms, 150 k-points, spin-polarised): 2.1 min on 16 vCPUs (Intel Xeon)."]}}